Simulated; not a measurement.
{"formula": "Y9Al3N2", "space_group": "P-3m1", "property": "magnetic ground state among collinear orders", "method": {"name": "r²SCAN", "program": "dft", "known_error": "On metals with no moment on V to Ni or in an f shell in our tests, it told rightly whether a magnet has a net moment or is an antiferromagnet in 4 of 7, gave moments to 7 of 18 that have no magnetic order, and made weak magnets' moments several times too large. Its competing phases and elements may have used one too. Put on one zero, their energies agreed within 0.13 meV per atom in nine of ten, but about one magnetic run in fifty ended in another state."}, "notes": ["The moments are spins alone, and a site's is that within a sphere whose radius is about 0.4 of its atom's shortest bond.", "A label such as Y2 counts that element's sites, in the structure's order.", "The polarisation is averaged over about 0.1 eV."], "caution": "Some of these results are doubtful; see the notes after them.", "values": {"magnetic_order": "ferromagnetic", "kind_of_order_is_decided_in_this_method": false, "net_moment_μB_per_formula_unit": 1.21, "magnetisation_T": 0.043, "site_moments_μB": {"Y2": 0.05}, "spin_polarisation_at_fermi_level_percent": 23, "list_of_orders": [{"order": "parallel spins", "energy_meV_per_magnetic_atom": 0}, {"order": "no moments", "energy_meV_per_magnetic_atom": 2.0}]}, "structure": {"cell": {"a": 6.772, "c": 8.309}, "sites": [["Y", "3e", 0.5, 0, 0], ["Y", "6i", 0.1698, 0.8302, 0.3292], ["Al", "1a", 0, 0, 0], ["Al", "2d", "1/3", "2/3", 0.6651], ["N", "2d", "1/3", "2/3", 0.1642]], "relaxed_in": "r²SCAN", "starting_structure": "a guess, made by putting other elements into a known structure and scaling its cell"}, "ground_state": {"method": "r²SCAN", "program": "dft", "energy_above_hull_meV_per_atom": 52}, "notes_on_the_results": {"notes": ["By their coarse meshes of k-points, the list's energies can be several meV off.", "The magnetic order is undecided, since the lowest states are too close to rank with confidence. One of them has no moments, and the values are for another. DFT often gives a metal weak moments that the real one lacks, so this one's may not be real.", "No state is clearly lower than this one, of those found from seven collinear starts. The list's distances and energies, per magnetic atom, are from rougher runs with fewer k-points, on the structure relaxed from parallel spins. With the two compared states relaxed and with the full k-points, the best other state lies 0.1 meV per magnetic atom lower. That is so slight that parallel spins are shown by convention. Most of the moment lies outside the spheres of the atoms that count as magnetic, so these energies aren't couplings between those atoms' spins. One rougher run, whose opposed spins are slight within the atomic spheres, ended 1.8 meV per magnetic atom above parallel spins, and isn't counted among the other states. The atoms that count as magnetic here are 2/3 of the Y."]}}